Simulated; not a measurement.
{"formula": "Ta2Cr4Si5", "space_group": "Ibam", "property": "orbital make-up of the electronic states", "method": {"name": "r²SCAN, with Löwdin's projections of the states", "program": "our DFT code", "known_error": "In our tests on 61 crystals, our DFT code and VASP agreed within 0.05 eV on a centre and 1 point on a share nine times in ten, but another choice of orbitals often changes a share by 10 to 60% of itself, and typically moves a centre by 0.1 eV, or by 0.3 for an early metal's d and 0.7 for a metal's p."}, "notes": ["Our DFT code projects the states on free atoms' orbitals, made orthogonal by Löwdin's method, and our own script averages over energy, so counts and shares are approximate.", "A shell's centre is the mean energy of the middle 80% of its filled states, over all its element's atoms, and its marks are the means around their 10% and 90% points. Its count includes its share of the bonds, so a formally empty shell has one too.", "Energies are from the Fermi level, and states are counted down to −17 eV. A shell may have gaps between its marks, so its centre is a mean and needn't be a level. Weight in a distant band can pull a mark far out, and the centre too.", "Densities of states are of both spins, and are converged to about 5%, except beside narrow peaks and in dips. Those at the Fermi level are averaged over about 0.1 eV, so beside a steep edge they take in its tail.", "The rest of the states lies in shells that aren't named, such as most elements' outer s, or in no orbital, as between the atoms. Most metals' empty p shells aren't projected on, so their neighbours' counts and shares take in part of that weight.", "These states are calculated without spin–orbit coupling, which would split Ta 5d.", "The remaining notes are on the crystal's structure and ground state.", "r²SCAN can give a metal moments that are too large, or that the real one lacks, and can choose the wrong order."], "caution": "The crystal's structure or ground state is in some doubt; see the notes after the results.", "structure": {"cell": {"a": 7.481, "b": 15.765, "c": 4.84}, "sites": [["Ta", "8j", 0.1199, 0.1423, 0], ["Cr", "8g", 0, 0.3078, 0.25], ["Cr", "8j", 0.2455, 0.4389, 0], ["Si", "4a", 0, 0, 0.25], ["Si", "8j", 0.0776, 0.5644, 0], ["Si", "8j", 0.2073, 0.7876, 0]], "relaxed_in": "r²SCAN", "starting_structure": "a guess, made by putting other elements into another crystal's structure, and relaxing or resizing it with learned potentials"}, "values": {"filled_shells": {"Ta 5d": {"electrons_per_atom": 4.2, "centre_eV": -3.16, "lower_mark_eV": -7.2, "upper_mark_eV": -0.6}, "Cr 3d": {"electrons_per_atom": 5.4, "centre_eV": -2.37, "lower_mark_eV": -5.5, "upper_mark_eV": -0.5}, "Si 3p": {"electrons_per_atom": 2.8, "centre_eV": -4.56, "lower_mark_eV": -8.6, "upper_mark_eV": -2.2}}, "states_at_the_fermi_level_per_eV_per_atom": 0.52, "mean_states_per_eV_per_atom_in_ranges_from_the_fermi_level": {"−1.5 to 0 eV": 0.59, "−0.3 to 0 eV": 0.64, "0 to 0.3 eV": 0.58, "0 to 1.5 eV": 0.72}, "shares_at_the_fermi_level_percent": {"Cr 3d": 65, "Ta 5d": 23, "Si 3p": 7, "the rest": 5}, "states_at_the_fermi_level_per_eV_per_atom_of_its_element": {"Ta 5d": 0.66, "Cr 3d": 0.93, "Si 3p": 0.075}}, "ground_state": {"method": "r²SCAN", "program": "our DFT code", "energy_above_hull_meV_per_atom": 0, "magnetic_order": "antiferromagnetic"}, "notes_on_the_results": {"notes": ["Within 1.5 eV of the Fermi level the density of states, per eV and atom and averaged over about 0.1 eV, is highest (0.84) at +0.95 eV. Within 1.5 eV of the Fermi level it is lowest (0.51) at +0.05 eV.", "The remaining notes are on the crystal's structure and ground state.", "In its magnetic order, a distortion strains the crystal by up to 0.2% and shifts atoms by up to 0.04 Å, which is averaged out in the structure that is given."]}, "run_times": {"this_property": ["Our DFT code, r²SCAN single point with density of states (22 atoms, 240 k-points, 1,260-point k-mesh for the density of states, spin-polarised): 16 min on 16 vCPUs (AMD EPYC)."]}}